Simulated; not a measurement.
{"property": "ideal shear strength", "host": "MoSi2", "host_structure": "C40", "load": "shear on (1 1 -2 1) along [1 -1 0 0]", "series": ["Ideal strengths of C40 MoSi2", "The ideal strength of C40 crystals in shear on (1 1 -2 1) along [1 -1 0 0]"], "definition": "The crystal's (1 1 -2 1) planes, whose normal is z, are sheared evenly towards [1 -1 0 0], which is x, with its atoms and the other five stresses relaxed. The ideal strength is the first peak of the true stress against the engineering strain, along a path that keeps the cell's periodicity and the symmetry that the load leaves. It is an upper bound for a crystal with no defects, and real ones usually fail far below it.", "method": "r²SCAN, PBEsol and RPBE each relaxed the crystal and followed its own path, in VASP 6.6.1 (a patched build), in a cell of 9 atoms with 972 k-points and Methfessel–Paxton smearing of 0.2 eV. All values are from plane waves to 600 eV and the PAW datasets Mo_sv_GW and Si. Stresses were corrected for the basis's Pulay stress. An optimiser of ours relaxed whatever the load's symmetry leaves free, until what was left should change the stress by about 1% or 0.02 GPa, though a point, even the peak, can be some 6% high where the crystal is about to give way. The highest point was then nudged, within that symmetry, and relaxed again more tightly. A fall of under 2% or 0.12 GPa isn't counted as a peak. The peak is the highest calculated point, so its strain can be off by half a step, and its stress can be about 2% low. The runs had no spin, and at the highest stress a start from parallel moments found no lower state. r²SCAN's path was tested near its highest stress, and further back if it was unstable there. The test took the phonons by finite displacements (Phonopy), at Γ alone, and long waves in every direction from the elastic constants under that stress. It misses instabilities at other wavevectors, and any that has healed by that strain. Wavevectors are in the conventional cell's reciprocal vectors. There is no spin–orbit coupling, zero-point motion or temperature.", "known_errors": "On the cases calculated so far, the main method missed its check against published measurements, most of them taken from abstracts or at second hand: a crystal's lowest limit in shear differed from the stress at an indenter's first pop-in by 38% (1.9 GPa) at the median of 22 crystals, and was the higher in 12, and the order was right in 83% of the pairs whose measurements differ by over 30%. In a sample of cases, a finer k-mesh with less smearing moved most peaks by under 1%, but several metals' by up to 7%. Where a curve pauses, the mesh can also decide whether that pause counts as the first peak, and so change the value severalfold. Single points in a second code, our DFT code, on the same structures gave most peak stresses within 2%, and all over 1 GPa within 6%. A metal's first slope is less certain than its peak. ", "doubts": ["Some of these results are doubtful; see the notes after them."], "peak_stress_GPa": {"r2SCAN": 24.4, "PBEsol": 23.5, "RPBE": 21.0}, "agreement": "The methods span 3.4 GPa, or 15% of their mean size.", "strain_at_the_peak_percent": {"r2SCAN": 21.0, "PBEsol": 21.0, "RPBE": 19.6}, "how_the_path_ends": {"r2SCAN, PBEsol and RPBE": "The stress passes through a smooth peak."}, "earlier_instability": "In r²SCAN no tested phonon or long wave is clearly unstable at a strain of 17.5%, where the stress is 97% of its highest.", "peak_stress_over_modulus_under_this_load_r2SCAN": 0.135, "unstrained_crystal": {"space_group": "P6_222 (180)", "conventional_cell_to_which_the_indices_refer": {"r2SCAN": {"a_ang": 4.584, "c_ang": 6.577, "gamma": 120.0}, "PBEsol": {"a_ang": 4.576, "c_ang": 6.57, "gamma": 120.0}, "RPBE": {"a_ang": 4.63, "c_ang": 6.634, "gamma": 120.0}}, "modulus_under_this_load_from_the_elastic_constants_r2SCAN_GPa": 180, "the_same_from_a_parabola_through_the_path's_first_three_points_r2SCAN_GPa": 180, "structure_r2SCAN": {"cell_ang": [[3.97, 0.754, 2.164], [-3.97, 0.754, 2.164], [0.0, -6.21, 2.164]], "atoms_ang": ["Mo 1.985 -2.728 2.164", "Mo -1.985 -0.658 1.443", "Mo 0.000 -4.421 3.968", "Si -0.650 -2.734 2.146", "Si -0.650 0.103 3.626", "Si -2.669 -4.421 3.968", "Si 0.650 -1.967 4.347", "Si 0.650 -0.664 1.424", "Si 2.669 -4.421 3.968"]}}, "path_r2SCAN": {"columns": ["strain_percent", "stress_GPa", "energy_meV_per_atom", "volume_change_percent", "strain_along_z_percent", "the_Mo–Si_bond_that_stretches_most_ang"], "rows": ["0.0 | 0.0 | 0.0 | 0.0 | 0.0 | 2.635", "1.4 | 2.51 | 1.5 | 0.0 | 0.0 | 2.653", "3.5 | 6.24 | 9.1 | 0.1 | 0.1 | 2.681", "7.0 | 12.1 | 35.8 | 0.4 | 0.5 | 2.736", "10.5 | 17.2 | 78.4 | 0.9 | 1.2 | 2.8", "14.0 | 21.1 | 133.8 | 1.6 | 2.1 | 2.879", "17.5 | 23.7 | 198.3 | 2.5 | 3.4 | 2.976", "21.0 | 24.4 | 266.4 | 3.7 | 4.9 | 3.104", "22.8 | 23.9 | 299.8 | 4.4 | 5.8 | 3.18", "24.5 | 22.8 | 331.2 | 5.3 | 6.8 | 3.268"]}, "tests_of_stability_r2SCAN": {"columns": ["strain_percent", "lowest_phonon", "stiffness_of_the_softest_long_wave_GPa"], "rows": ["17.5 | 4.84 THz at Γ | 49.2"]}, "path_PBEsol_strain_percent_and_stress_GPa": "0.0 0.0; 1.4 2.44; 3.5 6.06; 7.0 11.7; 10.5 16.6; 14.0 20.4; 17.5 22.9; 21.0 23.5; 22.8 23.1; 24.5 22.3", "path_RPBE_strain_percent_and_stress_GPa": "0.0 0.0; 1.4 2.24; 3.5 5.54; 7.0 10.7; 10.5 15.1; 14.0 18.6; 17.5 20.7; 19.6 21.0; 21.0 20.9; 22.8 20.3; 24.5 19.4", "at_the_highest_stress_r2SCAN": {"space_group": "P1 (1)", "stresses_xx_yy_zz_yz_xz_xy_GPa_tension_positive": [0.03, 0.02, 0.02, 0.02, 24.4, -0.01], "bonds_in_the_cell_with_their_lengths_unstrained_and_here_ang": ["1 Mo–Si: 2.64 to 3.10", "1 Mo–Si: 2.64 to 3.09", "1 Mo–Si: 2.67 to 3.12", "1 Mo–Si: 2.67 to 3.06", "1 Mo–Si: 2.64 to 2.95", "1 Mo–Si: 2.64 to 2.94", "1 Si–Si: 2.67 to 2.96", "31 more sets", "1 Mo–Si: 2.64 to 2.52", "2 Mo–Si: 2.64 to 2.51", "1 Mo–Si: 2.67 to 2.50"], "new_neighbours_ang": ["1 Si–Si: 2.92"], "structure": {"cell_ang": [[4.446, 0.796, 2.271], [-3.535, 0.796, 2.271], [0.444, -6.055, 2.271]], "atoms_ang": ["Mo 2.398 -2.611 2.230", "Mo -1.686 -0.612 1.506", "Mo 0.861 -4.263 4.196", "Si -0.217 -2.621 2.315", "Si 0.198 0.200 3.863", "Si -1.835 -4.246 4.143", "Si 1.530 -1.835 4.571", "Si 0.940 -0.627 1.453", "Si 3.453 -4.261 4.107"]}}, "notes_on_the_results": {"doubts": ["This crystal was treated as a metal, though r²SCAN gives it a gap of about 0.2 eV, so no hybrid was run."]}, "run_times": ["r²SCAN relaxation of the crystal, in VASP (9 atoms): 336 s on 32 vCPUs (AMD EPYC).", "r²SCAN relaxations along the path, in VASP, 4 runs (9 atoms): 805 to 1,510 s each on 32 vCPUs (AMD EPYC, Intel Xeon).", "r²SCAN single point at the peak, and a trial of moments, in VASP (9 atoms): 972 s on 32 vCPUs (AMD EPYC).", "r²SCAN phonons and stiffness of the unstrained crystal, in VASP (36 atoms): 5,194 s on 32 vCPUs (AMD EPYC).", "r²SCAN phonons and stiffness of the strained crystal, in VASP (9 atoms): 7,411 s on 32 vCPUs (AMD EPYC).", "PBEsol relaxation of the crystal, in VASP (9 atoms): 80 s on 32 vCPUs (AMD EPYC).", "PBEsol relaxations along the path, in VASP (9 atoms): 1,309 s on 32 vCPUs (AMD EPYC).", "RPBE relaxation of the crystal, in VASP (9 atoms): 117 s on 32 vCPUs (Intel Xeon).", "RPBE relaxations along the path, in VASP, 2 runs (9 atoms): 1,286 to 1,487 s each on 32 vCPUs (AMD EPYC)."]}